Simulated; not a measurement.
{"material": "Pa-3 CuS₂(110) on F-43m CdTe(110)", "family": "metals on semiconductors and insulators", "design": {"substrate": "CdTe", "film": "CuS2", "fit": 1}, "method": "One abrupt interface between two stoichiometric slabs in vacuum, at 0 K, with the film strained to the substrate. Indices are on the axes of each space group's standard setting. Each crystal was relaxed beforehand in r²SCAN+rVV10 in VASP. The learned potential PET-MAD ranked its faces and endings, and with D3 chose the arrangement, and but for magnetic metals and some other magnets set the film's thinning and inner displacements and each slab's far face, which DFT holds as they are. r²SCAN+rVV10 in our DFT code (PAW, 480 eV, dipole correction) relaxed up to 6 Å on each side of the interface, and the same atoms of each slab alone, for up to three pairs of endings. The values are those of the pair with the highest work of separation less the cost of its two cuts, which is the potential's less what the bare slabs gain in DFT. Band edges are those of the unstrained bulk crystals in HSE06, plus any spin–orbit shift from r²SCAN in VASP, lined up by the atoms' potentials in each slab's middle, and followed to the interface along any field there.", "check_against_measurements": {"summary": "The barriers were compared with published measurements on 249 pairs, whatever face was measured and with a pair's two barriers related by its measured gap, and were 0.45 eV off for electrons and 0.53 for holes (root mean square), with the largest misses on wide gaps. Their differences between two substrates under one metal beat predicting none, though for electrons only narrowly without the gaps of over 5 eV, but those between two metals on one substrate didn't: they were 0.44 eV off against 0.38, though 70% of those measured at 0.2 eV or more had the right sign. The works were compared with those of 62 pairs, mostly from liquid drops on ceramics or glass and then raised by 28% (the median by which the solid metals' calculated surface energies exceed their liquids' measured surface tensions), and were 0.76 J/m² too high on average, most of all on nitrides, SiC and diamond, and their differences were worse than predicting none (1.04 against 0.54 J/m²). The dipole is unchecked. Where two metals' barriers were calculated to differ by 0.65 eV or more, the measured difference was typically a third of that, so a ranking of metals is the calculation's, and may not hold in real contacts. The 25 electron barriers that were calculated at 0.6 eV or less, with 1.5 eV or more for holes, were 0.5 eV too low on average. About a fifth of the library was added after this comparison: most of its magnets, ordered alloys and semimetals, every crystal of over 24 atoms, and those with Pr, Nd or a noble gas. Eleven electron barriers with those metals, seven of them Cr's, were then 0.77 eV off, or 0.43 without Cr on BN, which was 2.2 eV too low. Three more were stopped unfinished.", "properties": {"electron barrier": {"bar": "missed, with an error in a change of substrate of 0.63 eV, against a bar of 0.40 and 1.31 for predicting no change", "least_change_taken_as_resolved": "0.65 eV"}, "hole barrier": {"bar": "missed, with an error in a change of substrate of 0.80 eV, against a bar of 0.40 and 1.71 for predicting no change", "least_change_taken_as_resolved": "0.8 eV"}}, "failed": {"a barrier's change between two metals on one substrate": "an error of 0.44 eV, against a bar of 0.40 and 0.38 for predicting no change", "work of separation": "an error in a change of 1.04 J/m², against a bar of 0.45 and 0.54 for predicting no change"}}, "known_limit": "Against measurements of liquid metals on crystals with a gap, this method's works of separation did worse than predicting no change. They are those of ideal, clean faces, and can be many times the measured ones, above all on diamond, SiC and nitrides. Our DFT code often warns that a k-mesh, which is shifted off Γ, lacks the crystal's symmetry. For 107 bulk crystals with that warning, the HSE06 gaps were within 0.1 eV of VASP's. Its effect on the slabs is untested.", "warnings": ["Nothing tests how far the two crystals would react in time, or whether this interface could be grown. Other faces, endings or oxygen contents can give very different values."], "substrate": {"formula": "CdTe", "space_group": "F-43m", "lattice_lengths_A": [6.527, 6.527, 6.527], "face": "(110)", "cells_in_the_ending": 1, "outer_planes_before_relaxing": "CdTe, CdTe at 2.3 Å", "on_the_relaxed_bare_face": "each element's outermost atom lies at a depth of 0.0 Å for Te and 0.8 Å for Cd", "hse06_gap_eV": 1.29, "r2scan_rvv10_gap_without_spin_orbit_coupling_eV": 1.17, "spin_orbit_coupling_included": true, "bare_ionisation_energy_eV": 5.45, "bare_electron_affinity_eV": 4.16}, "film": {"formula": "CuS2", "space_group": "Pa-3", "lattice_lengths_A": [5.761, 5.761, 5.761], "face": "(110)", "cells_in_the_ending": 1, "outer_planes_before_relaxing": "S, Cu₂S₂ at 0.8 Å, S at 1.6 Å, S at 2.0 Å", "on_the_relaxed_bare_face": "each element's outermost atom lies at a depth of 0.0 Å for S and 1.1 Å for Cu", "note": "The lattice lengths are the unstrained crystal's, and the bare levels the strained film's.", "bare_work_function_eV": 5.44}, "fit": "2 cells of CuS₂(110) on 3 of CdTe(110), with [1-10] along [1-1-2], in 90.4 Å² and 132 atoms; the film is strained by −1.9% and −1.9% in the plane and +2.2% along its normal", "values": {"electron_barrier_eV": 0.53, "hole_barrier_eV": 0.76, "work_of_separation_J_per_m2": 0.4, "shortest_distance_across_A": 2.54, "interface_dipole_eV": 0.75}, "standard_errors": {}, "definitions": {"electron_barrier_eV": "The substrate's conduction edge less the Fermi level.", "hole_barrier_eV": "The Fermi level less the substrate's valence edge.", "work_of_separation_J_per_m2": "The energy to part the interface into two relaxed slabs, with the film still strained.", "shortest_distance_across_A": "The shortest distance between an atom of the substrate and one of the film.", "interface_dipole_eV": "How far joining raises the film's levels against the substrate's, from where a common vacuum level puts them."}, "search": ["the learned potential PET-MAD, with D3's dispersion, relaxed 32 placings, and has a work of separation of 0.42 J/m² for this one", "CdTe ends, before relaxing and in one cell of its face, in CdTe, CdTe at 2.3 Å", "CuS₂ ends, before relaxing and in one cell of its face, in S, Cu₂S₂ at 0.8 Å, S at 1.6 Å, S at 2.0 Å"], "other_endings": [], "bonding": "shortest distance across 2.54 Å (S–Te, the film's atom first); contacts within 1.17 times their covalent radii and 0.7 Å of both atoms' shortest: S–Te 1.1 per nm² at 2.54 Å, S–Cd 3.3 per nm² at 2.55–2.89 Å, Cu–Te 1.1 per nm² at 2.70 Å", "structure": {"cell_A": [[4.615, 6.527, 0.0], [-9.23, 6.527, 0.0], [0.0, 0.0, 48.0]], "symbols": "Cd Te Cd Te Cd Te Cd Te Cd Te Cd Te Cd Te Cd Te Cd Te Cd Te Cd Te Cd Te Cd Te Cd Te Cd Te Cd Te Cd Te Cd Te Cd Te Cd Te Cd Te Cd Te Cd Te Cd Te Cd Te Cd Te Cd Te Cd Te Cd Te Cd Te S Cu Cu S S S S Cu Cu S S S S Cu Cu S S S S Cu Cu S S S S Cu Cu S S S S Cu Cu S S S S Cu Cu S S S S Cu Cu S S S S Cu Cu S S S S Cu Cu S S S S Cu Cu S S S S Cu Cu S S S", "substrate_atoms": 60, "positions_from_the_learned_potential_A": [[-2.31, 10.26, 7.47], [-4.62, 11.57, 6.67], [-4.62, 6.46, 9.09], [-2.31, 8.11, 9.22], [-2.31, 9.79, 11.48], [-4.62, 11.42, 11.48], [-4.62, 13.05, 13.79], [-2.31, 8.16, 13.79], [-2.31, 9.79, 16.09], [-4.62, 11.42, 16.09], [-4.62, 6.53, 18.4], [-2.31, 8.16, 18.4], [-2.31, 9.79, 20.71], [-4.62, 11.42, 20.71], [-4.62, 6.53, 23.02], [-2.31, 8.16, 23.02], [-2.1, 9.72, 25.39], [-4.47, 11.34, 25.28], [-4.9, 7.11, 27.69], [-2.22, 8.01, 27.66], [2.3, 3.73, 7.47], [-0.0, 5.04, 6.67], [-4.62, 12.99, 9.09], [-6.93, 8.11, 9.22], [2.31, 3.26, 11.48], [0.0, 4.9, 11.48], [0.0, 6.53, 13.79], [-6.92, 8.16, 13.79], [2.31, 3.26, 16.09], [0.0, 4.9, 16.09], [0.0, 0.0, 18.4], [-6.92, 8.16, 18.4], [-6.92, 9.79, 20.71], [0.0, 4.9, 20.71], [0.0, 0.0, 23.02], [-6.92, 8.16, 23.02], [-6.85, 9.8, 25.28], [-0.03, 4.75, 25.15], [-8.92, 6.89, 27.08], [-7.16, 8.82, 27.85], [-2.31, 3.73, 7.47], [-4.62, 5.04, 6.67], [-0.0, 6.46, 9.09], [2.3, 8.11, 9.22], [-2.31, 3.26, 11.48], [-4.62, 4.9, 11.48], [-4.62, 6.53, 13.79], [2.31, 8.16, 13.79], [-2.31, 3.26, 16.09], [-4.62, 4.9, 16.09], [0.0, 6.53, 18.4], [2.31, 8.16, 18.4], [-2.31, 3.26, 20.71], [-4.62, 4.9, 20.71], [0.0, 6.53, 23.02], [2.31, 8.16, 23.02], [-2.48, 3.34, 25.28], [-4.65, 5.08, 25.47], [-0.22, 6.06, 27.54], [2.22, 7.86, 27.32], [-4.99, 12.07, 41.33], [-5.64, 7.68, 40.02], [-3.34, 11.03, 40.16], [-6.91, 9.59, 40.42], [-4.25, 5.85, 40.46], [-1.46, 9.62, 39.82], [-7.29, 6.43, 39.16], [-2.1, 7.71, 38.41], [-4.53, 4.47, 38.43], [-4.37, 8.35, 38.3], [-4.43, 10.37, 38.27], [-6.28, 5.74, 37.52], [-7.43, 9.01, 37.16], [-3.28, 10.99, 36.27], [-5.6, 7.71, 36.3], [-4.65, 12.97, 36.31], [-1.92, 9.0, 36.31], [-3.76, 6.42, 35.5], [-4.92, 9.69, 35.06], [-4.45, 4.47, 34.28], [-2.13, 7.71, 34.24], [-6.77, 5.09, 34.22], [-6.74, 7.11, 34.21], [-3.96, 9.02, 33.42], [-5.09, 12.31, 33.02], [-5.63, 7.7, 32.13], [-3.32, 11.06, 32.11], [-6.95, 9.67, 32.2], [-4.23, 5.76, 32.26], [-1.49, 9.74, 31.46], [-7.17, 6.42, 30.71], [-2.1, 7.85, 30.33], [-4.51, 4.45, 30.42], [-4.4, 8.36, 30.27], [-4.53, 10.37, 30.06], [-6.14, 5.41, 29.18], [-0.37, 8.81, 41.33], [-1.03, 4.42, 40.02], [1.28, 7.77, 40.16], [-2.3, 6.33, 40.42], [0.36, 2.58, 40.46], [3.15, 6.36, 39.82], [-2.68, 3.16, 39.16], [2.52, 4.45, 38.41], [0.09, 1.2, 38.43], [0.25, 5.09, 38.3], [0.18, 7.11, 38.27], [-1.67, 2.47, 37.52], [-2.82, 5.74, 37.16], [1.34, 7.73, 36.27], [-0.99, 4.45, 36.3], [-0.03, 9.71, 36.31], [2.7, 5.74, 36.31], [0.85, 3.16, 35.5], [-0.3, 6.43, 35.06], [0.17, 1.21, 34.25], [2.49, 4.46, 34.24], [-2.15, 1.82, 34.22], [-2.14, 3.84, 34.25], [0.65, 5.73, 33.42], [-0.5, 9.03, 33.09], [-1.01, 4.45, 32.18], [1.35, 7.76, 32.2], [-2.31, 6.4, 32.16], [0.35, 2.54, 32.21], [3.16, 6.5, 31.38], [-2.6, 3.29, 30.7], [2.54, 4.53, 30.41], [0.19, 1.22, 30.34], [0.4, 5.22, 29.87], [0.18, 7.24, 30.28], [-1.33, 2.64, 29.2]], "relaxed_positions_A": [[-2.31, 10.26, 7.47], [-4.62, 11.57, 6.67], [-4.62, 6.46, 9.09], [-2.31, 8.11, 9.22], [-2.31, 9.79, 11.48], [-4.62, 11.42, 11.48], [-4.62, 13.05, 13.79], [-2.31, 8.16, 13.79], [-2.31, 9.79, 16.09], [-4.62, 11.42, 16.09], [-4.62, 6.53, 18.4], [-2.31, 8.16, 18.4], [-2.31, 9.79, 20.71], [-4.62, 11.42, 20.71], [-4.62, 6.53, 23.02], [-2.31, 8.16, 23.02], [-2.1, 9.72, 25.39], [-4.47, 11.36, 25.29], [-4.89, 7.14, 27.73], [-2.21, 7.98, 27.64], [2.3, 3.73, 7.47], [-0.0, 5.04, 6.67], [-4.62, 12.99, 9.09], [-6.93, 8.11, 9.22], [2.31, 3.26, 11.48], [0.0, 4.9, 11.48], [0.0, 6.53, 13.79], [-6.92, 8.16, 13.79], [2.31, 3.26, 16.09], [0.0, 4.9, 16.09], [0.0, 0.0, 18.4], [-6.92, 8.16, 18.4], [-6.92, 9.79, 20.71], [0.0, 4.9, 20.71], [0.0, 0.0, 23.02], [-6.92, 8.16, 23.02], [-6.84, 9.81, 25.28], [-0.04, 4.71, 25.11], [-8.93, 6.9, 27.11], [-7.15, 8.85, 27.85], [-2.31, 3.73, 7.47], [-4.62, 5.04, 6.67], [-0.0, 6.46, 9.09], [2.3, 8.11, 9.22], [-2.31, 3.26, 11.48], [-4.62, 4.9, 11.48], [-4.62, 6.53, 13.79], [2.31, 8.16, 13.79], [-2.31, 3.26, 16.09], [-4.62, 4.9, 16.09], [0.0, 6.53, 18.4], [2.31, 8.16, 18.4], [-2.31, 3.26, 20.71], [-4.62, 4.9, 20.71], [0.0, 6.53, 23.02], [2.31, 8.16, 23.02], [-2.5, 3.3, 25.3], [-4.65, 5.09, 25.48], [-0.26, 5.98, 27.52], [2.2, 7.83, 27.35], [-4.99, 12.06, 41.35], [-5.65, 7.67, 40.04], [-3.34, 11.02, 40.18], [-6.91, 9.58, 40.44], [-4.26, 5.83, 40.48], [-1.47, 9.61, 39.84], [-7.3, 6.41, 39.17], [-2.1, 7.7, 38.43], [-4.53, 4.46, 38.45], [-4.37, 8.34, 38.31], [-4.44, 10.36, 38.28], [-6.29, 5.72, 37.53], [-7.44, 8.99, 37.17], [-3.28, 10.98, 36.28], [-5.61, 7.7, 36.31], [-4.65, 12.96, 36.32], [-1.92, 8.99, 36.33], [-3.77, 6.41, 35.52], [-4.92, 9.68, 35.07], [-4.46, 4.47, 34.29], [-2.13, 7.71, 34.27], [-6.79, 5.1, 34.22], [-6.74, 7.12, 34.2], [-3.95, 9.04, 33.43], [-5.1, 12.32, 33.02], [-5.62, 7.71, 32.16], [-3.33, 11.06, 32.13], [-6.95, 9.69, 32.21], [-4.22, 5.78, 32.25], [-1.46, 9.76, 31.46], [-7.2, 6.43, 30.7], [-2.07, 7.85, 30.33], [-4.49, 4.51, 30.35], [-4.36, 8.34, 30.31], [-4.5, 10.35, 30.09], [-6.17, 5.42, 29.16], [-0.37, 8.79, 41.35], [-1.03, 4.41, 40.04], [1.28, 7.76, 40.18], [-2.3, 6.32, 40.44], [0.36, 2.57, 40.48], [3.15, 6.35, 39.84], [-2.68, 3.15, 39.17], [2.52, 4.44, 38.43], [0.08, 1.19, 38.45], [0.25, 5.08, 38.31], [0.18, 7.1, 38.28], [-1.67, 2.46, 37.53], [-2.82, 5.73, 37.17], [1.34, 7.71, 36.28], [-0.99, 4.44, 36.31], [-0.03, 9.69, 36.32], [2.7, 5.72, 36.33], [0.85, 3.15, 35.52], [-0.3, 6.42, 35.07], [0.16, 1.21, 34.25], [2.49, 4.45, 34.26], [-2.18, 1.81, 34.24], [-2.15, 3.83, 34.25], [0.65, 5.7, 33.44], [-0.5, 9.05, 33.09], [-1.03, 4.44, 32.2], [1.32, 7.73, 32.25], [-2.29, 6.4, 32.17], [0.35, 2.53, 32.21], [3.15, 6.5, 31.37], [-2.61, 3.32, 30.66], [2.56, 4.51, 30.37], [0.17, 1.22, 30.31], [0.4, 5.25, 29.87], [0.22, 7.27, 30.29], [-1.31, 2.68, 29.18]], "largest_force_eV_per_A": 0.016}, "run_times": ["structure search with the learned potential PET-MAD and D3 (132 atoms): 186 s on 16 vCPUs (Intel Xeon).", "r²SCAN+rVV10 potentials and edges of a bulk crystal in our DFT code (2 atoms): 4 s on 16 vCPUs (AMD EPYC).", "HSE06 band edges of a bulk crystal in our DFT code (2 atoms): 9 s on 16 vCPUs (AMD EPYC).", "r²SCAN+rVV10 relaxation of a slab in our DFT code, 3 runs (60 to 132 atoms): 31 to 380 s each on 16 vCPUs (AMD EPYC).", "r²SCAN+rVV10 single point of a slab in our DFT code, 3 runs (60 to 132 atoms): 64 to 457 s each on 16 vCPUs (AMD EPYC)."]}